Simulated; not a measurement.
{"subject": "Diffusion of Cl along the Σ5 (310)[001] symmetric tilt boundary of Cu (fcc)", "series": ["Solutes and the host's own atoms diffusing along the Σ5 (310)[001] symmetric tilt boundary of Cu (fcc), in which the moving element changes", "Diffusion of Cl along grain boundaries of Cu (fcc), in which the boundary changes", "Diffusion of Cl along the Σ5 (310)[001] symmetric tilt boundary of metals, in which the host changes"], "method": "Plane-wave PAW r²SCAN, at a cutoff of 450 eV, with no spin–orbit coupling, zero-point energy, tunnelling or entropy. The periodic cell has 160 sites and one defect, 9.1 Å from its images. Its size is fixed, as are the atoms at its second boundary, 11.6 Å away. The perfect crystal's cell has 108 sites, and meshes that are about as dense. A learned potential proposed the defect's forms and the hops between them, some of several atoms at once, within about 4.5 Å of the boundary. An optimiser of ours then relaxed on r²SCAN's forces the forms that might be lowest, and the forms and saddles of the lowest routes, aiming at 0.03 eV/Å, on 4 k-points and with a Gaussian smearing of 0.25 eV. Those runs had no spin. It passed by those of the host's hops that the potential, corrected by the case's DFT results, put about 0.3 eV or more under their route's top. Hops in which atoms pass from site to site in a ring round the cell were left out. Each relaxed hop was traced from end to end, in steps that move no atom by more than about 1 Å, so a short one may have no points but its ends and its top. No frequencies were calculated. Each energy is a single point on 32 k-points, with a search for lower electronic states, extrapolated from a smearing of 0.15 eV. There the program solves a few k-points and interpolates to the rest, and the search's trials take a coarser mesh. The other methods are such single points on r²SCAN's deciding structures, on 32 k-points, scaled to their own volume of Cu: PBEsol (390 eV, lengths × 0.9964) and RPBE (390 eV, lengths × 1.0269). Lengths, charges and moments are r²SCAN's. A route is a chain of hops that carries Cl on without end, at least partly along the named direction, and its migration barrier is its highest point over that defect's lowest form. A guest and its vacancy or extra atom travel together, within about half the cell's width, so routes on which they part are left out. Each activation energy counts from the lowest state in its own cell, so where the boundary binds the mover it can have a higher one than the crystal and still carry more. An activation energy adds the cost of forming that defect from the lowest state of Cl in the same cell, with the host's atoms taken from or given to the perfect crystal.", "known_errors": "In random cases without a gap, a second search, twice as hard and on another potential, changed the easiest direction's value by 0.03 eV on average (2% of the mean value), and by over 0.1 eV in 4 of 32, and the other direction's by 0.02 eV on average (1% of the mean value), and by over 0.1 eV in 3 of 32. In tests, mostly of metals' grain boundaries, a new search in a cell of about twice the area changed the easiest direction's value by 0.15 eV on average (8% of the mean value), and by over 0.1 eV in 7 of 12, and the other direction's by 0.13 eV on average (6% of the mean value), and by over 0.1 eV in 3 of 11. One ordered boundary or interface at 0 K isn't a real one, which is more disordered and has many routes.", "lab_check": "This sort missed its lab check, of activation energies in metals. Differences between guests in one metal were off by 0.41 eV, or 148% of their measured size. Differences between metals' self-diffusion were off by 0.50 eV, or 54% of their measured size. Most guests' measurements are of the triple product, which includes segregation, and were compared with the route's top over the guest in the perfect crystal. The median of three of our higher-energy boundaries stood for a polycrystal. Each was taken in its easiest direction, though a real polycrystal needs the harder ones too.", "clean_boundary": {"method": "r²SCAN", "crystal": "fcc", "sigma": 5, "disorientation_deg": 36.87, "energy_J_m2": 0.972, "excess_volume_A": 0.33, "work_of_separation_J_m2": 2.82, "roomiest_hole_radius_A": 2.03, "roomiest_hole_radius_in_the_bulk_A": 1.79, "repeat_in_coincidence_cells": 1, "found_by": "A search of 1,189 trials on interatomic potentials, ranked by the learned PET-MAD, varied the grains' slide, the boundary's number of atoms and its repeat, at the crystal's composition. r²SCAN relaxed the lowest candidates, and this is the lowest of those that ended soundly, or the simplest that ties with it."}, "in_the_perfect_crystal": [{"defect": "Cl on a site", "searched": {"PET-MAD": {"starts": 5, "forms": 1}, "r²SCAN": {"forms": 1}}, "forms": [{"form": "A", "Cl": {"neighbours_A": {"Cu": [2.6, 2.6, 2.6, 2.61, 2.61, 2.61, 2.61, 2.62, 2.62, 2.62, 2.62, 2.62]}, "next_atom_beyond_those_A": 3.58, "Voronoi_volume_A3": 12.6, "from_the_nearest_Cu_site_A": 0.01, "Bader_charge_e": -0.61}, "over_the_lowest_form_eV": {"r²SCAN": 0.0}}], "lowest_form_over_the_lowest_state_of_Cl_here_eV": {"r²SCAN": 0.0, "PBEsol": 0.0, "RPBE": 0.0}}, {"defect": "Cl in place of Cu, with one Cu vacancy", "searched": {"PET-MAD": {"starts": 20, "forms": 5, "paths": 17}, "r²SCAN": {"forms": 2, "paths": 1, "further_tops_looked_at": 3}}, "forms": [{"form": "A", "Cl": {"neighbours_A": {"Cu": [2.33, 2.33, 2.33, 2.33]}, "next_atom_beyond_those_A": 2.82, "Voronoi_volume_A3": 15.1, "from_the_nearest_Cu_site_A": 1.17, "Bader_charge_e": -0.59}, "emptiest_Cu_site_before_it_was_emptied": {"neighbours_A": {"Cu": [2.53, 2.53, 2.53, 2.53, 2.53, 2.53, 2.53, 2.53, 2.53, 2.53, 2.53, 2.53]}, "next_atom_beyond_those_A": 3.58, "Voronoi_volume_A3": 11.4}, "nearest_atom_to_that_site_now_A": 1.36, "Cl_to_that_A": 1.36, "over_the_lowest_form_eV": {"r²SCAN": 0.0}}, {"form": "B", "Cl": {"neighbours_A": {"Cu": [2.58, 2.58, 2.59, 2.59, 2.6, 2.6, 2.61, 2.62, 2.63, 2.63, 2.67, 2.68]}, "next_atom_beyond_those_A": 3.56, "Voronoi_volume_A3": 12.6, "from_the_nearest_Cu_site_A": 0.04, "Bader_charge_e": -0.61}, "emptiest_Cu_site_before_it_was_emptied": {"neighbours_A": {"Cu": [2.53, 2.53, 2.53, 2.53, 2.53, 2.53, 2.53, 2.53, 2.53, 2.53, 2.53, 2.53]}, "next_atom_beyond_those_A": 3.58, "Voronoi_volume_A3": 11.4}, "nearest_atom_to_that_site_now_A": 2.43, "Cl_to_that_A": 4.42, "over_the_lowest_form_eV": {"r²SCAN": 0.86}}], "lowest_form_over_the_lowest_state_of_Cl_here_eV": {"r²SCAN": 0.28, "PBEsol": 0.47, "RPBE": 0.24}, "main_hops": [{"hop": 1, "between_forms": ["A", "B"], "atoms_that_move_A": [["Cu", 2.44], ["Cl", 1.21]], "Cl_at_the_top": {"neighbours_A": {"Cu": [2.37, 2.4, 2.42, 2.52, 2.59, 2.71, 2.75, 2.82, 2.86, 2.86, 2.94]}, "next_atom_beyond_those_A": 3.04, "Voronoi_volume_A3": 13.3, "Bader_charge_e": -0.6}, "top_over_its_two_ends_eV": {"r²SCAN": [1.16, 0.3]}, "top_over_the_lowest_form_eV": {"r²SCAN": 1.16}}], "lowest_route_in_any_direction": {"hops_in_a_repeat": 7, "repeat_A": 2.53, "highest_hop": 1, "migration_barrier_eV": {"r²SCAN": 1.16, "PBEsol": 1.12, "RPBE": 1.01}}}, {"defect": "Cl as an interstitial, or on a site beside an interstitial Cu atom", "not_calculated": "The learned potential put this defect's forms, and any routes that it found, over 1 eV above another's."}], "at_the_boundary": [{"defect": "Cl on a site", "searched": {"PET-MAD": {"starts": 25, "forms": 9}, "r²SCAN": {"forms": 2}}, "forms": [{"form": "A", "Cl": {"height_A": 1.02, "neighbours_A": {"Cu": [2.23, 2.32, 2.5, 2.57, 2.64, 2.74, 2.82]}, "next_atom_beyond_those_A": 2.86, "Voronoi_volume_A3": 14.0, "from_the_nearest_Cu_site_A": 0.39, "Bader_charge_e": -0.62}, "over_the_lowest_form_eV": {"r²SCAN": 0.0}}], "lowest_form_over_the_lowest_state_of_Cl_here_eV": {"r²SCAN": 0.07, "PBEsol": 0.0, "RPBE": 0.1}}, {"defect": "Cl in place of Cu, with one Cu vacancy", "searched": {"PET-MAD": {"starts": 202, "forms": 119, "paths": 190}, "r²SCAN": {"forms": 9, "paths": 9, "further_tops_looked_at": 7}}, "forms": [{"form": "A", "Cl": {"height_A": 0.0, "neighbours_A": {"Cu": [2.4, 2.4, 2.54, 2.81, 2.82]}, "next_atom_beyond_those_A": 3.13, "Voronoi_volume_A3": 17.0, "from_the_nearest_Cu_site_A": 1.2, "Bader_charge_e": -0.6}, "emptiest_Cu_site_before_it_was_emptied": {"height_A": 1.15, "neighbours_A": {"Cu": [2.29, 2.42, 2.44, 2.44, 2.44, 2.51, 2.52, 2.52, 2.65, 2.65]}, "next_atom_beyond_those_A": 3.43, "Voronoi_volume_A3": 11.9}, "nearest_atom_to_that_site_now_A": 1.2, "Cl_to_that_A": 1.2, "over_the_lowest_form_eV": {"r²SCAN": 0.0}}, {"form": "B", "Cl": {"height_A": 1.11, "neighbours_A": {"Cu": [2.38, 2.48, 2.49, 2.5, 2.51, 2.55]}, "next_atom_beyond_those_A": 3.18, "Voronoi_volume_A3": 15.8, "from_the_nearest_Cu_site_A": 1.09, "Bader_charge_e": -0.61}, "emptiest_Cu_site_before_it_was_emptied": {"height_A": 2.1, "neighbours_A": {"Cu": [2.41, 2.42, 2.51, 2.51, 2.53, 2.53, 2.55, 2.55, 2.55, 2.55, 2.83, 2.83]}, "next_atom_beyond_those_A": 3.56, "Voronoi_volume_A3": 11.8}, "nearest_atom_to_that_site_now_A": 1.51, "Cl_to_that_A": 1.51, "over_the_lowest_form_eV": {"r²SCAN": 0.16}}, {"form": "C", "Cl": {"height_A": 1.21, "neighbours_A": {"Cu": [2.36, 2.37, 2.38, 2.46, 2.63, 2.75]}, "next_atom_beyond_those_A": 3.07, "Voronoi_volume_A3": 15.7, "from_the_nearest_Cu_site_A": 0.93, "Bader_charge_e": -0.61}, "emptiest_Cu_site_before_it_was_emptied": {"height_A": 2.71, "neighbours_A": {"Cu": [2.44, 2.44, 2.5, 2.51, 2.51, 2.52, 2.52, 2.54, 2.56, 2.56, 2.56, 2.89]}, "next_atom_beyond_those_A": 3.55, "Voronoi_volume_A3": 11.6}, "nearest_atom_to_that_site_now_A": 1.77, "Cl_to_that_A": 1.77, "over_the_lowest_form_eV": {"r²SCAN": 0.31}}, {"form": "D", "Cl": {"height_A": 0.9, "neighbours_A": {"Cu": [2.44, 2.45, 2.45, 2.48, 2.48]}, "next_atom_beyond_those_A": 3.04, "Voronoi_volume_A3": 15.8, "from_the_nearest_Cu_site_A": 1.22, "Bader_charge_e": -0.6}, "emptiest_Cu_site_before_it_was_emptied": {"height_A": 0.0, "neighbours_A": {"Cu": [2.41, 2.41, 2.43, 2.43, 2.43, 2.43, 2.51, 2.51, 2.56, 2.56]}, "next_atom_beyond_those_A": 3.46, "Voronoi_volume_A3": 11.4}, "nearest_atom_to_that_site_now_A": 1.33, "Cl_to_that_A": 1.33, "over_the_lowest_form_eV": {"r²SCAN": 0.6}}, {"form": "E", "Cl": {"height_A": 0.9, "neighbours_A": {"Cu": [2.26, 2.28, 2.29, 2.42, 2.54]}, "next_atom_beyond_those_A": 2.97, "Voronoi_volume_A3": 14.4, "from_the_nearest_Cu_site_A": 0.85, "Bader_charge_e": -0.62}, "emptiest_Cu_site_before_it_was_emptied": {"height_A": 1.15, "neighbours_A": {"Cu": [2.29, 2.42, 2.44, 2.44, 2.44, 2.51, 2.52, 2.52, 2.65, 2.65]}, "next_atom_beyond_those_A": 3.43, "Voronoi_volume_A3": 11.9}, "nearest_atom_to_that_site_now_A": 2.1, "Cl_to_that_A": 2.86, "over_the_lowest_form_eV": {"r²SCAN": 0.7}}, {"form": "F", "Cl": {"height_A": 0.83, "neighbours_A": {"Cu": [2.21, 2.23, 2.44, 2.51, 2.61, 2.67]}, "next_atom_beyond_those_A": 3.12, "Voronoi_volume_A3": 14.3, "from_the_nearest_Cu_site_A": 0.76, "Bader_charge_e": -0.63}, "emptiest_Cu_site_before_it_was_emptied": {"height_A": 0.0, "neighbours_A": {"Cu": [2.41, 2.41, 2.43, 2.43, 2.43, 2.43, 2.51, 2.51, 2.56, 2.56]}, "next_atom_beyond_those_A": 3.46, "Voronoi_volume_A3": 11.4}, "nearest_atom_to_that_site_now_A": 2.3, "Cl_to_that_A": 2.86, "over_the_lowest_form_eV": {"r²SCAN": 0.8}}], "lowest_form_over_the_lowest_state_of_Cl_here_eV": {"r²SCAN": 0.0, "PBEsol": 0.03, "RPBE": 0.0}, "main_hops": [{"hop": 1, "between_forms": ["B", "C"], "atoms_that_move_A": [["Cu", 2.61], ["Cl", 1.17]], "Cl_at_the_top": {"height_A": 1.02, "neighbours_A": {"Cu": [2.21, 2.25, 2.33, 2.47, 2.71]}, "next_atom_beyond_those_A": 2.82, "Voronoi_volume_A3": 14.2, "Bader_charge_e": -0.62}, "top_over_its_two_ends_eV": {"r²SCAN": [0.88, 0.73]}, "top_over_the_lowest_form_eV": {"r²SCAN": 1.04}}, {"hop": 2, "between_forms": ["E", "C"], "atoms_that_move_A": [["Cu", 2.37]], "Cu_at_the_top": {"height_A": 2.12, "neighbours_A": {"Cl": [2.29], "Cu": [2.31, 2.32, 2.52, 2.54, 2.72]}, "next_atom_beyond_those_A": 2.91, "Voronoi_volume_A3": 14.4, "Bader_charge_e": 0.18}, "top_over_its_two_ends_eV": {"r²SCAN": [0.4, 0.79]}, "top_over_the_lowest_form_eV": {"r²SCAN": 1.09}}, {"hop": 3, "between_forms": ["E", "one that isn't listed"], "atoms_that_move_A": [["Cu", 2.68], ["Cl", 0.96]], "Cl_at_the_top": {"height_A": 1.15, "neighbours_A": {"Cu": [2.3, 2.41, 2.46, 2.5, 2.59, 2.68, 2.7, 2.73, 2.8, 2.9]}, "next_atom_beyond_those_A": 3.42, "Voronoi_volume_A3": 13.4, "Bader_charge_e": -0.63}, "top_over_the_lowest_form_eV": {"r²SCAN": 1.27}}, {"hop": 4, "between_forms": ["one that isn't listed", "D"], "atoms_that_move_A": [["Cu", 2.62], ["Cl", 1.66]], "Cl_at_the_top": {"height_A": 0.15, "neighbours_A": {"Cu": [2.25, 2.34, 2.39, 2.5, 2.51, 2.62, 2.76]}, "next_atom_beyond_those_A": 3.0, "Voronoi_volume_A3": 13.9, "Bader_charge_e": -0.63}, "top_over_the_lowest_form_eV": {"r²SCAN": 1.31}}, {"hop": 5, "between_forms": ["F", "D"], "atoms_that_move_A": [["Cu", 2.63], ["Cl", 1.76]], "Cl_at_the_top": {"height_A": 0.16, "neighbours_A": {"Cu": [2.36, 2.37, 2.45, 2.53, 2.56, 2.58, 2.59, 2.63]}, "next_atom_beyond_those_A": 2.96, "Voronoi_volume_A3": 13.0, "Bader_charge_e": -0.64}, "top_over_its_two_ends_eV": {"r²SCAN": [0.55, 0.75]}, "top_over_the_lowest_form_eV": {"r²SCAN": 1.35}}], "lowest_route_along_[001]": {"hops_in_a_repeat": 5, "repeat_A": {"[001]": 3.58, "[1-30]": 0.0}, "highest_hop": 2, "migration_barrier_eV": {"r²SCAN": 1.09, "PBEsol": 1.06, "RPBE": 0.97}}, "lowest_route_along_[1-30]": {"hops_in_a_repeat": 8, "repeat_A": {"[001]": 0.0, "[1-30]": 5.65}, "highest_hop": 5, "migration_barrier_eV": {"r²SCAN": 1.35, "PBEsol": 1.3, "RPBE": 1.22}}}, {"defect": "Cl as an interstitial, or on a site beside an interstitial Cu atom", "searched": {"PET-MAD": {"starts": 148, "forms": 66, "paths": 667}, "r²SCAN": {"forms": 14, "paths": 11, "further_tops_looked_at": 12}}, "forms": [{"form": "A", "Cl": {"height_A": 0.92, "neighbours_A": {"Cu": [2.25, 2.33, 2.38, 2.39]}, "next_atom_beyond_those_A": 2.69, "Voronoi_volume_A3": 14.2, "from_the_nearest_Cu_site_A": 0.67, "Bader_charge_e": -0.62}, "Cu_atom_farthest_off_a_site": {"height_A": 0.03, "neighbours_A": {"Cu": [2.29, 2.3, 2.31, 2.34, 2.35, 2.35, 2.36, 2.5, 2.52, 2.73, 2.84]}, "next_atom_beyond_those_A": 3.58, "Voronoi_volume_A3": 10.3, "from_the_nearest_Cu_site_A": 1.94}, "Cl_to_that_A": 5.12, "host_atoms_well_off_their_sites": 1, "over_the_lowest_form_eV": {"r²SCAN": 0.0}}, {"form": "B", "Cl": {"height_A": 0.88, "neighbours_A": {"Cu": [2.32, 2.32, 2.32, 2.34, 2.53, 2.65]}, "next_atom_beyond_those_A": 2.96, "Voronoi_volume_A3": 13.6, "from_the_nearest_Cu_site_A": 0.86, "Bader_charge_e": -0.61}, "Cu_atom_farthest_off_a_site": {"height_A": 0.25, "neighbours_A": {"Cu": [2.29, 2.36, 2.36, 2.36, 2.41, 2.44, 2.56, 2.56, 2.59], "Cl": [2.53]}, "next_atom_beyond_those_A": 3.16, "Voronoi_volume_A3": 11.2, "from_the_nearest_Cu_site_A": 1.9}, "Cl_to_that_A": 2.53, "host_atoms_well_off_their_sites": 1, "over_the_lowest_form_eV": {"r²SCAN": 0.02}}, {"form": "C", "Cl": {"height_A": 0.47, "neighbours_A": {"Cu": [2.24, 2.24, 2.25, 2.41, 2.42, 2.43]}, "next_atom_beyond_those_A": 2.84, "Voronoi_volume_A3": 12.6, "from_the_nearest_Cu_site_A": 1.4, "Bader_charge_e": -0.65}, "Cu_atom_farthest_off_a_site": {"height_A": 0.15, "neighbours_A": {"Cl": [2.24], "Cu": [2.28, 2.37, 2.46, 2.47, 2.49, 2.53, 2.53, 2.7, 2.81]}, "next_atom_beyond_those_A": 3.13, "Voronoi_volume_A3": 12.1, "from_the_nearest_Cu_site_A": 1.77}, "Cl_to_that_A": 2.24, "host_atoms_well_off_their_sites": 2, "over_the_lowest_form_eV": {"r²SCAN": 0.4}}, {"form": "D", "Cl": {"height_A": 1.13, "neighbours_A": {"Cu": [2.38, 2.39, 2.44, 2.49, 2.51, 2.7, 2.83, 2.83, 2.94]}, "next_atom_beyond_those_A": 3.03, "Voronoi_volume_A3": 13.6, "from_the_nearest_Cu_site_A": 0.94, "Bader_charge_e": -0.6}, "Cu_atom_farthest_off_a_site": {"height_A": 1.63, "neighbours_A": {"Cu": [2.37, 2.41, 2.41, 2.44, 2.44, 2.47, 2.5, 2.64, 2.72, 2.73, 2.92]}, "next_atom_beyond_those_A": 3.37, "Voronoi_volume_A3": 12.1, "from_the_nearest_Cu_site_A": 1.39}, "Cl_to_that_A": 3.86, "host_atoms_well_off_their_sites": 3, "over_the_lowest_form_eV": {"r²SCAN": 0.97}}], "lowest_form_over_the_lowest_state_of_Cl_here_eV": {"r²SCAN": 0.38, "PBEsol": 0.29, "RPBE": 0.38}, "main_hops": [{"hop": 1, "between_forms": ["B", "C"], "atoms_that_move_A": [["Cu", 1.82], ["Cl", 1.1]], "Cl_at_the_top": {"height_A": 0.92, "neighbours_A": {"Cu": [2.22, 2.23, 2.31, 2.42, 2.47]}, "next_atom_beyond_those_A": 2.74, "Voronoi_volume_A3": 12.9, "Bader_charge_e": -0.62}, "top_over_its_two_ends_eV": {"r²SCAN": [0.59, 0.21]}, "top_over_the_lowest_form_eV": {"r²SCAN": 0.61}}, {"hop": 2, "between_forms": ["one that isn't listed", "one that isn't listed"], "atoms_that_move_A": [["Cu", 2.54], ["Cu", 2.01], ["Cu", 1.94]], "Cu_at_the_top": {"height_A": 1.02, "neighbours_A": {"Cu": [2.32, 2.33, 2.35, 2.38, 2.39, 2.41, 2.5]}, "next_atom_beyond_those_A": 2.81, "Voronoi_volume_A3": 12.3, "Bader_charge_e": -0.04}, "top_over_the_lowest_form_eV": {"r²SCAN": 0.9}}, {"hop": 3, "between_forms": ["B", "D"], "atoms_that_move_A": [["Cl", 1.74], ["Cu", 1.73], ["Cu", 1.48], ["Cu", 1.44], ["Cu", 1.21]], "Cl_at_the_top": {"height_A": 1.13, "neighbours_A": {"Cu": [2.38, 2.39, 2.45, 2.49, 2.51, 2.7, 2.83, 2.83, 2.94]}, "next_atom_beyond_those_A": 3.03, "Voronoi_volume_A3": 13.6, "Bader_charge_e": -0.6}, "top": "Its higher end, as no barrier was found between the two.", "top_over_its_two_ends_eV": {"r²SCAN": [0.95, 0.0]}, "top_over_the_lowest_form_eV": {"r²SCAN": 0.97}}, {"hop": 4, "between_forms": ["one that isn't listed", "D"], "atoms_that_move_A": [["Cu", 1.35], ["Cu", 1.28], ["Cl", 1.18]], "Cl_at_the_top": {"height_A": 1.13, "neighbours_A": {"Cu": [2.38, 2.39, 2.45, 2.49, 2.51, 2.7, 2.83, 2.83, 2.94]}, "next_atom_beyond_those_A": 3.03, "Voronoi_volume_A3": 13.6, "Bader_charge_e": -0.6}, "top": "Its higher end, as no barrier was found between the two.", "top_over_the_lowest_form_eV": {"r²SCAN": 0.97}}], "lowest_route_along_[001]": {"hops_in_a_repeat": 4, "repeat_A": {"[001]": 3.58, "[1-30]": 0.0}, "highest_hop": 1, "migration_barrier_eV": {"r²SCAN": 0.61, "PBEsol": 0.58, "RPBE": 0.55}}, "lowest_route_along_[1-30]": {"hops_in_a_repeat": 10, "repeat_A": {"[001]": 0.0, "[1-30]": 5.65}, "highest_hop": 4, "migration_barrier_eV": {"r²SCAN": 0.97, "PBEsol": 0.91, "RPBE": 0.83}}}], "result": {"in the perfect crystal": {"carried_in_r²SCAN_by": "Cl in place of Cu, with one Cu vacancy", "activation_energy_eV": {"r²SCAN": 1.44, "PBEsol": 1.6, "RPBE": 1.24}}, "along [001]": {"carried_in_r²SCAN_by": "Cl as an interstitial, or on a site beside an interstitial Cu atom", "activation_energy_eV": {"r²SCAN": 1.0, "PBEsol": 0.87, "RPBE": 0.93}}, "along [1-30]": {"carried_in_r²SCAN_by": "Cl in place of Cu, with one Cu vacancy", "activation_energy_eV": {"r²SCAN": 1.35, "PBEsol": 1.21, "RPBE": 1.22}}, "segregation_energy_eV_negative_if_bound": {"r²SCAN": -1.31, "PBEsol": -1.1, "RPBE": -1.15}, "easiest_top_over_the_lowest_state_in_the_perfect_crystal_eV": {"r²SCAN": -0.32, "PBEsol": -0.23, "RPBE": -0.22}, "easiest_direction_less_the_perfect_crystal_eV": {"r²SCAN": -0.44, "PBEsol": -0.73, "RPBE": -0.31}, "agreement": "The methods agree on the sign. In r²SCAN, PBEsol and RPBE the activation energy is lower along the boundary. They span 0.42 eV, or 58% of the largest.", "with_the_segregation_energy_counted": {"about": "That difference plus the segregation energy is the change in the activation energy of the flux of Cl, while it's dilute and in equilibrium with the perfect crystal. A strongly bound one soon fills its sites, and then gains less.", "easiest_direction_less_the_perfect_crystal_eV": {"r²SCAN": -1.76, "PBEsol": -1.83, "RPBE": -1.47}, "agreement": "The methods agree on the sign. In r²SCAN, PBEsol and RPBE that flux has a lower activation energy along the boundary. They span 0.36 eV, or 20% of the largest."}, "log10_rates": {"about": "The common logarithm of (kT/h) exp(−E/kT), per second, with that activation energy as E. The prefactor is assumed, and entropies and correlation are left out, so it may be off by a few powers of ten.", "at_100_C": {"easiest direction": {"r²SCAN": -0.6, "PBEsol": 1.1, "RPBE": 0.3, "spread": 1.7}, "perfect crystal": {"r²SCAN": -6.6, "PBEsol": -8.7, "RPBE": -3.9, "spread": 4.8}}, "at_400_C": {"easiest direction": {"r²SCAN": 5.7, "PBEsol": 6.6, "RPBE": 6.2, "spread": 0.9}, "perfect crystal": {"r²SCAN": 2.4, "PBEsol": 1.2, "RPBE": 3.9, "spread": 2.7}}}}, "structures": {"of": "Cl as an interstitial, or on a site beside an interstitial Cu atom, at the boundary, relaxed in r²SCAN", "cell_A": [[7.1513, 5.6536, 0.0], [-7.1513, 5.6536, 0.0], [0.0, 0.0, 23.2678]], "boundary_at_z_A": 11.63, "symbols": "Cu Cu Cu Cu Cu Cu Cu Cu Cu Cu Cu Cu Cu Cu Cu Cu Cu Cu Cu Cu Cu Cu Cu Cu Cu Cu Cu Cu Cu Cu Cu Cu Cu Cu Cu Cu Cu Cu Cu Cu Cu Cu Cu Cu Cu Cu Cu Cu Cu Cu Cu Cu Cu Cu Cu Cu Cu Cu Cu Cu Cu Cu Cu Cu Cu Cu Cu Cu Cu Cu Cu Cu Cu Cu Cu Cu Cu Cu Cu Cu Cu Cu Cu Cu Cu Cu Cu Cu Cu Cu Cu Cu Cu Cu Cu Cu Cu Cu Cu Cu Cu Cu Cu Cu Cu Cu Cu Cu Cu Cu Cu Cu Cu Cu Cu Cu Cu Cu Cu Cu Cu Cu Cu Cu Cu Cu Cu Cu Cu Cu Cu Cu Cu Cu Cu Cu Cu Cu Cu Cu Cu Cu Cu Cu Cu Cu Cu Cu Cu Cu Cu Cu Cu Cu Cu Cu Cu Cu Cu Cu Cl", "lowest_form_A": [[-0.89, 10.37, 0.0], [-2.68, 6.55, 0.0], [-2.68, 8.78, 1.15], [-0.89, 7.06, 1.56], [-0.89, 7.06, 21.7], [-2.68, 8.78, 22.12], [2.68, 4.71, 0.0], [0.89, 0.9, 0.0], [0.89, 3.13, 1.15], [2.68, 1.4, 1.56], [2.68, 1.4, 21.7], [0.89, 3.13, 22.12], [2.68, 10.37, 0.0], [0.89, 6.55, 0.0], [0.89, 8.78, 1.15], [2.68, 7.06, 1.56], [2.68, 7.06, 21.7], [0.89, 8.78, 22.12], [6.26, 10.37, 0.0], [4.47, 6.55, 0.0], [4.47, 8.78, 1.15], [6.26, 7.06, 1.56], [6.26, 7.06, 21.7], [4.47, 8.78, 22.12], [-2.68, 11.01, 2.09], [-0.9, 9.35, 2.69], [-2.68, 7.61, 3.28], [-0.89, 5.93, 3.8], [-2.68, 9.89, 4.38], [-0.9, 8.19, 4.95], [-2.68, 6.49, 5.52], [-0.89, 10.46, 6.05], [-2.68, 8.75, 6.66], [-0.91, 7.07, 7.23], [-2.68, 11.04, 7.7], [-0.87, 9.33, 8.3], [-2.68, 7.63, 9.02], [-0.88, 5.93, 9.5], [-2.67, 10.05, 9.88], [-0.67, 8.11, 10.45], [-2.71, 6.24, 11.76], [-0.91, 10.31, 11.65], [-0.71, 8.06, 12.82], [-2.68, 9.97, 13.41], [-0.88, 5.88, 13.81], [-2.67, 7.59, 14.28], [-0.88, 9.3, 14.98], [-2.68, 11.02, 15.57], [-0.91, 7.03, 16.06], [-2.68, 8.73, 16.62], [-0.89, 10.43, 17.22], [-2.68, 6.47, 17.76], [-0.9, 8.17, 18.32], [-2.68, 9.87, 18.9], [-0.9, 5.92, 19.46], [-2.68, 7.6, 20.0], [-0.89, 9.34, 20.58], [-2.68, 11.01, 21.18], [0.9, 5.36, 2.09], [2.68, 3.7, 2.69], [0.9, 1.96, 3.27], [2.68, 0.28, 3.8], [0.9, 4.24, 4.36], [2.69, 2.54, 4.95], [0.9, 0.84, 5.5], [2.68, 4.8, 6.05], [0.89, 3.12, 6.6], [2.71, 1.41, 7.23], [0.89, 5.36, 7.74], [2.67, 3.69, 8.32], [0.87, 1.99, 8.78], [2.63, 0.28, 9.54], [0.9, 4.3, 9.99], [4.48, 2.88, 11.6], [1.0, 0.72, 11.86], [2.68, 4.64, 11.63], [2.53, 2.45, 12.84], [0.91, 4.25, 13.28], [2.7, 0.22, 13.78], [0.88, 1.9, 14.46], [2.67, 3.66, 15.0], [0.9, 5.33, 15.54], [2.71, 1.38, 16.05], [0.9, 3.08, 16.67], [2.68, 4.78, 17.23], [0.91, 0.82, 17.76], [2.69, 2.52, 18.32], [0.9, 4.23, 18.91], [2.68, 0.26, 19.46], [0.9, 1.95, 19.99], [2.68, 3.69, 20.58], [0.89, 5.35, 21.18], [0.89, 11.01, 2.08], [2.68, 9.36, 2.68], [0.89, 7.61, 3.28], [2.68, 5.93, 3.8], [0.9, 9.9, 4.36], [2.68, 8.2, 4.93], [0.89, 6.5, 5.51], [2.69, 10.47, 6.05], [0.9, 8.77, 6.6], [2.68, 7.06, 7.16], [0.92, 11.02, 7.73], [2.68, 9.36, 8.31], [0.94, 7.6, 8.81], [2.67, 5.95, 9.49], [0.9, 9.92, 10.04], [2.61, 8.14, 10.47], [1.02, 6.5, 11.63], [2.66, 10.26, 11.65], [2.62, 8.13, 12.83], [0.89, 9.87, 13.28], [2.64, 5.91, 13.81], [0.91, 7.57, 14.47], [2.7, 9.3, 14.97], [0.91, 10.98, 15.53], [2.7, 7.03, 16.1], [0.9, 8.74, 16.67], [2.7, 10.43, 17.21], [0.89, 6.48, 17.77], [2.69, 8.18, 18.34], [0.9, 9.88, 18.91], [2.68, 5.92, 19.47], [0.89, 7.6, 20.0], [2.68, 9.35, 20.58], [0.9, 11.01, 21.18], [4.47, 11.01, 2.08], [6.26, 9.36, 2.68], [4.47, 7.61, 3.26], [6.26, 5.93, 3.81], [4.47, 9.9, 4.35], [6.26, 8.21, 4.92], [4.47, 6.5, 5.47], [6.25, 10.48, 6.05], [4.47, 8.78, 6.6], [6.25, 7.07, 7.15], [4.46, 11.04, 7.79], [6.25, 9.37, 8.28], [4.41, 7.64, 8.78], [6.35, 5.89, 9.4], [4.45, 9.96, 10.03], [9.61, 8.12, 10.47], [4.28, 6.43, 11.98], [6.35, 10.44, 11.65], [6.37, 8.18, 12.85], [4.49, 9.83, 13.23], [6.29, 5.91, 13.8], [4.48, 7.56, 14.37], [6.26, 9.3, 14.98], [4.47, 11.0, 15.49], [6.25, 7.03, 16.1], [4.47, 8.73, 16.65], [6.25, 10.43, 17.21], [4.48, 6.48, 17.79], [6.26, 8.18, 18.33], [4.47, 9.88, 18.91], [6.27, 5.92, 19.46], [4.47, 7.6, 20.0], [6.26, 9.35, 20.58], [4.47, 11.01, 21.18], [-1.34, 2.09, 10.72]], "top_of_the_easiest_route_A": [[-0.89, 10.37, 0.0], [-2.68, 6.55, 0.0], [-2.68, 8.78, 1.15], [-0.89, 7.06, 1.56], [-0.89, 7.06, 21.7], [-2.68, 8.78, 22.12], [2.68, 4.71, 0.0], [0.89, 0.9, 0.0], [0.89, 3.13, 1.15], [2.68, 1.4, 1.56], [2.68, 1.4, 21.7], [0.89, 3.13, 22.12], [2.68, 10.37, 0.0], [0.89, 6.55, 0.0], [0.89, 8.78, 1.15], [2.68, 7.06, 1.56], [2.68, 7.06, 21.7], [0.89, 8.78, 22.12], [6.26, 10.37, 0.0], [4.47, 6.55, 0.0], [4.47, 8.78, 1.15], [6.26, 7.06, 1.56], [6.26, 7.06, 21.7], [4.47, 8.78, 22.12], [-2.67, 11.0, 2.08], [-0.89, 9.33, 2.69], [-2.68, 7.59, 3.27], [-0.89, 5.92, 3.8], [-2.66, 9.86, 4.37], [-0.88, 8.16, 4.94], [-2.68, 6.45, 5.5], [-0.87, 10.4, 6.08], [-2.68, 8.7, 6.62], [-0.88, 7.01, 7.17], [-2.68, 10.94, 7.75], [-0.86, 9.18, 8.29], [-2.71, 7.56, 8.91], [-0.89, 5.95, 9.42], [-2.72, 9.79, 10.1], [-0.87, 8.1, 10.47], [-2.75, 6.67, 11.52], [-0.9, 10.3, 11.62], [-0.91, 8.13, 12.78], [-2.71, 9.85, 13.2], [-0.81, 6.06, 13.92], [-2.71, 7.58, 14.36], [-0.91, 9.34, 14.92], [-2.68, 11.02, 15.49], [-0.89, 7.12, 16.12], [-2.7, 8.76, 16.63], [-0.91, 10.46, 17.2], [-2.7, 6.54, 17.8], [-0.9, 8.22, 18.34], [-2.69, 9.9, 18.9], [-0.9, 5.94, 19.46], [-2.69, 7.62, 20.0], [-0.9, 9.36, 20.59], [-2.69, 11.02, 21.18], [0.9, 5.35, 2.08], [2.69, 3.68, 2.69], [0.9, 1.94, 3.27], [2.69, 0.25, 3.8], [0.91, 4.22, 4.35], [2.69, 2.5, 4.94], [0.92, 0.8, 5.5], [2.7, 4.76, 6.04], [0.91, 3.07, 6.6], [2.69, 1.36, 7.2], [0.93, 5.36, 7.69], [2.68, 3.65, 8.3], [0.89, 1.93, 8.82], [2.67, 0.22, 9.52], [0.86, 4.35, 9.88], [2.6, 2.47, 10.44], [1.2, 0.6, 11.68], [2.48, 4.63, 11.63], [2.68, 2.5, 12.8], [0.87, 4.42, 13.43], [2.5, 0.35, 13.81], [0.73, 2.03, 14.25], [2.68, 3.69, 14.96], [0.91, 5.43, 15.59], [2.61, 1.44, 16.05], [0.85, 3.13, 16.59], [2.68, 4.82, 17.21], [0.86, 0.86, 17.75], [2.65, 2.56, 18.31], [0.89, 4.25, 18.88], [2.66, 0.29, 19.46], [0.88, 1.97, 19.99], [2.67, 3.7, 20.57], [0.89, 5.36, 21.17], [0.9, 11.0, 2.09], [2.68, 9.34, 2.69], [0.9, 7.59, 3.27], [2.7, 5.91, 3.8], [0.9, 9.86, 4.37], [2.7, 8.16, 4.93], [0.92, 6.46, 5.48], [2.71, 10.41, 6.05], [0.94, 8.69, 6.63], [2.72, 7.01, 7.2], [0.97, 10.93, 7.74], [2.74, 9.28, 8.34], [0.97, 7.53, 8.93], [2.77, 5.9, 9.52], [0.97, 9.77, 10.11], [2.82, 8.11, 10.5], [1.04, 6.74, 11.68], [2.87, 10.26, 11.64], [2.76, 8.21, 12.86], [0.9, 9.87, 13.18], [2.69, 5.96, 13.82], [0.94, 7.67, 14.39], [2.69, 9.42, 14.97], [0.82, 11.05, 15.48], [2.69, 7.1, 16.09], [0.89, 8.8, 16.64], [2.65, 10.49, 17.22], [0.9, 6.53, 17.79], [2.68, 8.22, 18.33], [0.88, 9.91, 18.91], [2.68, 5.94, 19.46], [0.89, 7.62, 20.0], [2.68, 9.36, 20.58], [0.89, 11.02, 21.18], [4.47, 11.0, 2.08], [6.26, 9.35, 2.68], [4.48, 7.59, 3.27], [6.27, 5.9, 3.82], [4.48, 9.86, 4.34], [6.28, 8.16, 4.92], [4.49, 6.45, 5.5], [6.27, 10.44, 6.01], [4.5, 8.73, 6.59], [6.29, 7.0, 7.15], [4.47, 10.98, 7.75], [6.28, 9.34, 8.24], [4.52, 7.6, 8.78], [6.33, 5.64, 9.28], [4.59, 9.93, 10.02], [7.67, 8.56, 11.74], [4.14, 6.32, 11.87], [6.33, 10.73, 11.68], [5.22, 8.59, 12.35], [4.44, 10.43, 13.38], [6.21, 5.95, 13.73], [4.48, 7.62, 14.43], [6.17, 9.38, 14.89], [4.44, 11.11, 15.63], [6.24, 7.08, 16.05], [4.46, 8.8, 16.65], [6.25, 10.48, 17.21], [4.47, 6.51, 17.75], [6.25, 8.21, 18.32], [4.46, 9.92, 18.9], [6.24, 5.94, 19.45], [4.47, 7.62, 19.99], [6.26, 9.36, 20.57], [4.47, 11.02, 21.18], [-1.14, 1.66, 10.72]]}, "run_times": ["search for forms and paths on the learned potential PET-MAD, 24 runs (107 to 161 atoms): 2 to 2,142 s each on 8 vCPUs (AMD EPYC, AMD EPYC 9755, Intel Xeon).", "search for forms and paths on the learned potential PET-MAD, 3 runs (159 to 161 atoms): 90 to 7,639 s each on 16 vCPUs (AMD EPYC, AMD EPYC 9755, Intel Xeon).", "r²SCAN relaxations of forms, paths and saddles in the DFT code, 28 runs (160 to 161 atoms): 120 to 1,208 s each on 16 vCPUs (AMD EPYC, Intel Xeon).", "r²SCAN single point, with a search for lower electronic states, in the DFT code, 24 runs (107 to 161 atoms): 32 to 64 s each on one H100.", "PBEsol stresses of the perfect crystal, for its lattice, in the DFT code (1 atoms): 4 s on 16 vCPUs (AMD EPYC).", "PBEsol single point, with a search for lower electronic states, in the DFT code, 11 runs (159 to 161 atoms): 26 to 39 s each on one H100.", "RPBE stresses of the perfect crystal, for its lattice, in the DFT code (1 atoms): 5 s on 16 vCPUs (AMD EPYC).", "RPBE single point, with a search for lower electronic states, in the DFT code, 11 runs (159 to 161 atoms): 27 to 49 s each on one H100.", "r²SCAN relaxations of forms, paths and saddles in the DFT code, 29 runs (107 to 159 atoms): 131 to 3,856 s each on 8 vCPUs (AMD EPYC, Intel Xeon).", "r²SCAN relaxations of forms, paths and saddles in the DFT code, 4 runs (161 atoms): 15 to 20 s each on one H100.", "force constants on the learned potential PET-MAD, from which DFT's optimiser starts, 3 runs (161 atoms): 48 to 85 s each on 8 vCPUs (AMD EPYC 9755).", "r²SCAN single point, with a search for lower electronic states, in the DFT code, 2 runs (108 to 160 atoms): 371 to 796 s each on 16 vCPUs (AMD EPYC).", "PBEsol single point, with a search for lower electronic states, in the DFT code (160 atoms): 28 s on one H200.", "RPBE single point, with a search for lower electronic states, in the DFT code (160 atoms): 28 s on one H200.", "PBEsol single point, with a search for lower electronic states, in the DFT code, 4 runs (107 to 108 atoms): 364 to 733 s each on 8 vCPUs (AMD EPYC, Intel Xeon).", "RPBE single point, with a search for lower electronic states, in the DFT code, 4 runs (107 to 108 atoms): 389 to 1,819 s each on 8 vCPUs (AMD EPYC, AMD EPYC 9755, Intel Xeon)."]}